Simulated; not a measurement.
{"formula": "RbLi2(OH)3", "space_group": "P2_1/m", "property": "Bader charges", "method": {"name": "r²SCAN, with Bader's analysis of the density", "program": "our DFT code", "known_error": "In our tests on over 100 crystals, our DFT code's and VASP's mean charges of an element differed by 0.01 e in the median, and by about 0.3 e at most, in perchlorates, where our DFT code's match a calculation with all the electrons."}, "notes": ["A Bader charge is not an oxidation state: in a salt it's usually smaller, and in an alloy it also counts how the atoms share the space.", "Our own script averages the atoms' charges, and gives any maximum of the density on a bond between two like atoms of a non-metal or metalloid to those atoms.", "The remaining notes are on the crystal's structure and ground state.", "The gap in r²SCAN is typically 20 to 30% too narrow, by our tests."], "structure": {"cell": {"a": 5.885, "b": 5.179, "c": 6.115, "beta": 103.21}, "sites": [["Rb", "2e", 0.1582, 0.25, 0.2776], ["Li", "4f", 0.3486, 0.0042, 0.8163], ["O", "2e", 0.099, 0.25, 0.7961], ["O", "2e", 0.6106, 0.25, 0.923], ["O", "2e", 0.6824, 0.25, 0.4149], ["H", "2e", 0.6198, 0.25, 0.547], ["H", "2e", 0.7636, 0.25, 0.8896], ["H", "2e", 0.9788, 0.25, 0.6581]], "relaxed_in": "r²SCAN", "starting_structure": "a guess, made by putting other elements into another crystal's structure, and relaxing or resizing it with learned potentials"}, "values": {"mean_charges_e": {"Rb": 0.84, "Li": 0.89, "O": -1.41, "H": 0.54}, "mean_basin_volumes_Å3": {"Rb": 23.7, "Li": 3.0, "O": 18.0, "H": 2.4}}, "ground_state": {"method": "r²SCAN", "program": "our DFT code", "energy_above_hull_meV_per_atom": 0, "magnetic_order": "none"}, "run_times": {"this_property": ["Our DFT code, r²SCAN single point with Bader charges (18 atoms, 224 k-points): 6 s on 16 vCPUs (Intel Xeon)."]}}